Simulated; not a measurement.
{"film": "amorphous InGaZnO₄", "defect": "an oxygen vacancy", "series": "Oxygen vacancies in amorphous InGaZnO₄, from site to site", "method": "Plane-wave PAW DFT in our DFT code, at the one k-point (¼, ¼, ¼) and at the film's own fixed lattice. r²SCAN found the structures, with the middle of a smooth cutoff at 330 eV in the searches and then at 540 eV. HSE06, DD-PBE0 and HISS are single points at those structures, at 510 eV. DD-PBE0 has 1/ε∞ = 0.276 of exact exchange, by the film's calculated ε∞, and HISS is a double range-separated hybrid. An even number of electrons was relaxed without spin, and then tested for a lower magnetic state in r²SCAN, but in the hybrids only at saddles with a narrow gap. \"HSE06, relaxed\" is no single point, but has each structure converged again in HSE06. At each charge DFT relaxed starting structures about the site, and for a full shell that stayed there a learned potential proposed more. The lowest form at the site was taken, which needn't be the lowest in the cell. Where hops were searched, it then settled, step by step, into any lower minimum that it reaches with its electrons kept, either over less than 0.2 eV or, if that minimum is no hop away, by a way no higher than its lowest hop. Values are for the settled form unless they say otherwise. A vacancy lies at that O site of the perfect film which is left over when all O are matched to those by the least movement, so it can move while trapped electrons stay on some of the same metals. An ionised one often settles at another site, and its main level then includes that move. Annealing, which wasn't done, would let an ionised one find lower sites and the glass close up further about it, and so raise its levels. A hop moves an O or H by over 1.5 Å to another site, or changes what an H is bonded to. It keeps any trapped electrons at every minimum and saddle on its way, and in r²SCAN has a barrier back of at least 0.15 eV. Its barrier is r²SCAN's highest saddle over the start, with no zero-point energy or correction for images. Where it has several, those within 0.1 eV of that one were tested too, and some lower ones, as where its prefactor is large. Its rate adds the waiting time over any of them that lengthens the wait by a quarter or more in some method. An untested one may still be the slowest. A rate is along that one way, and counts no time in any minimum but the start. A hop's end may fall further. A single hop may be undone, so these aren't the activation energies of diffusion. Climbing-image nudged elastic bands (NEBs) ran towards the likeliest neighbouring minima. A saddle was sought at each hump, and any that converged was relaxed down both sides, until saddles, or NEBs with no hump, joined the two ends, or a few rounds had run. The lowest hops found are given, with each sort of end in turn. Rates are from harmonic transition-state theory with quantum modes and no thermal expansion, times Skodje and Truhlar's tunnelling factor for a parabolic barrier. A prefactor is one saddle's rate divided by exp(−barrier/kT), so it includes the zero-point energy, which the barrier leaves out. Every method's rate has r²SCAN's prefactor, in which any other mode within 15 cm⁻¹ of zero counts as 15. The modes are the whole cell's, at the lower cutoff. Structures and charges are r²SCAN's. In, Ga and Zn count as bonded to O within 2.65, 2.35 and 2.5 Å, and to H within 2.45, 2.2 and 2.25. A bond to O is broken or made if it passes that by 0.15 Å on both sides. Coordinates are in Å from the O, the vacant site, the H or the middle of two H.", "film's_making": "The film is modelled by 8 cubic, periodic and stoichiometric cells of 168 atoms, with no surface and no hydrogen of their own. A learned potential cooled each from a melt, at 10 K/ps from 1,900 to 700 K, at no pressure. r²SCAN relaxed the cells to zero pressure, though a cube keeps a shear stress of about 1 GPa, and aged them: it put a vacancy (neutral, and +2) or a proton at each O, or a hydride beside each metal atom, relaxed, undid that and relaxed again, and kept any form that was over 0.04 eV lower with no O–O or metal–metal bond. A wider search can still find lower ones. A sputtered or ALD film isn't made so, and its structure may differ.", "known_errors": "At 34 sites r²SCAN's search was repeated with twice the effort and another seed. Of their 50 lowest barriers, 37 stayed within 0.05 eV. The rest moved by a median of 24%, and three several-fold, mostly as the defect began in another form. At the full cutoff and with opposite finite differences, 12 hops' r²SCAN prefactors moved by 0.08 of a decade (root mean square; 20%), but the harmonic approximation itself wasn't tested. Converged again in cells eight times as large, in r²SCAN at the lower cutoff, 61 barriers moved by 0.10 eV (root mean square; 12% of their mean), and most where the defect rearranges the film widely. Nine more had saddles whose filled level lay over r²SCAN's conduction edge or within 0.3 eV of it, and at least four of those ionised. Even with their electrons kept at the defect, the nine fell by 25% on average (17% in HSE06 at those structures), and two by over 75%. At the same structures, 31 r²SCAN barriers differed in VASP by 0.05 eV (root mean square; 6%). Against the RPA at the same structures, 36 barriers of defects with H were on average 12% lower in r²SCAN, and 7 to 8% in HSE06 and DD-PBE0, while HISS's scattered by 12%. For 24 of bare vacancies, the root mean square difference was 5% in HSE06 and DD-PBE0, 10% in r²SCAN and 14% in HISS. ", "lab_check": "We found no measured barrier or rate that is known to be this defect's, so these values are unchecked. Models of films' anneals and transistors' drift that were built on like calculations have missed their tests against measurements.", "cell": {"atoms": "In24 Ga24 Zn24 O96", "side_Å": 12.93, "film's_density_g/cm³": 5.84}, "site": "cell 2, site 132 (Ga2Zn), an O that was chosen at random, apart from its cell's others", "charges": [{"charge": "+2", "start": {"vacant_O_site_in_the_perfect_film": {"its_metals_(and_how_many_O_each_has)": "Ga at 1.82 Å (4 O), Ga at 1.98 Å (5 O), Zn at 2.00 Å (4 O)", "Bader_charge_e": -1.33, "electron's_potential_energy_over_the_mean_at_O_eV": 0.78}}, "search": "12 relaxations at neighbouring places, 15 NEBs and 12 saddles", "hops": [{"hop": "the vacancy moves", "saddles_on_the_way": 1, "film's_change": {"furthest_move": "O by 1.73 Å", "move_over_0.5_Å": "2 O and 1 Ga", "bonds_broken": "1 In–O, 2 Ga–O and 1 Zn–O", "bonds_made": "1 Ga–O"}, "saddle": {"its_unstable_mode_moves_most": "Ga", "moving_O's_metals": "Ga at 1.82 Å (4 O), Zn at 1.90 Å (4 O)", "atoms_within_3.5_Å_of_the_moving_O_xyz": "O 0.00 0.00 0.00; Ga -0.60 0.02 -1.72; Zn 1.14 -1.28 0.83; Ga 0.31 2.33 1.05; O -2.24 0.96 -1.43; O 0.24 1.37 2.62; O 0.67 0.77 -2.79; In -2.74 1.04 0.70; O 1.77 2.47 -0.09; O -2.39 -0.51 1.94; Zn -0.77 -0.45 3.03; O 0.25 -1.97 2.49; O -1.42 2.81 0.50; O -1.49 -1.48 -2.46; O 2.89 -0.29 1.52; Zn 2.17 1.59 -1.91", "imaginary_wavenumber_cm⁻¹": 88}, "end": {"metals_about_the_emptied_site": "InGaZn"}, "end_over_the_start_eV": {"r²SCAN": 0.58, "HSE06": 0.57, "DD-PBE0": 0.57, "HISS": 0.55, "HSE06, relaxed": 0.56}, "barrier_eV": {"r²SCAN": 0.99, "HSE06": 1.09, "DD-PBE0": 1.11, "HISS": 1.22, "HSE06, relaxed": 1.1}, "barrier's_range_across_methods": {"eV": 0.24, "percent_of_their_mean": 21}, "zero-point_change_eV": -0.03, "rates": {"100 °C": {"prefactor_THz": 5.4, "log10_of_the_rate_per_second": {"r²SCAN": -0.6, "HSE06": -2.0, "DD-PBE0": -2.3, "HISS": -3.8, "HSE06, relaxed": -2.1}, "range_in_decades": 3.2}, "250 °C": {"prefactor_THz": 4.9, "log10_of_the_rate_per_second": {"r²SCAN": 3.2, "HSE06": 2.2, "DD-PBE0": 2.0, "HISS": 0.9, "HSE06, relaxed": 2.1}, "range_in_decades": 2.3}, "400 °C": {"prefactor_THz": 4.7, "log10_of_the_rate_per_second": {"r²SCAN": 5.3, "HSE06": 4.5, "DD-PBE0": 4.3, "HISS": 3.5, "HSE06, relaxed": 4.4}, "range_in_decades": 1.8}}}, {"hop": "the vacancy moves", "saddles_on_the_way": 1, "at_the_highest": "a rearrangement on the way", "film's_change": {"furthest_move": "O by 2.92 Å", "move_over_0.5_Å": "3 O, 2 Zn and 2 Ga", "bonds_broken": "2 In–O, 3 Ga–O and 3 Zn–O", "bonds_made": "3 Ga–O and 2 Zn–O"}, "saddle": {"its_unstable_mode_moves_most": "O", "moving_O's_metals": "Ga at 1.86 Å (4 O), Zn at 1.94 Å (4 O), Zn at 2.44 Å (4 O), In at 2.53 Å (5 O)", "atoms_within_3.5_Å_of_the_moving_O_xyz": "O 0.00 0.00 0.00; Ga -0.89 1.53 0.59; Zn -0.35 -1.86 0.45; Zn 1.01 0.59 -2.15; O 0.46 2.46 -0.30; In 2.08 1.36 0.50; O -1.12 1.04 2.39; O -1.57 -2.21 -1.08; Ga -1.85 -0.79 -2.23; O 2.70 0.60 -1.27; O 1.37 -2.80 0.11; O -0.47 0.01 -3.11; O -2.62 2.25 0.29; O -0.91 -2.50 2.23; Zn -1.86 -0.91 2.82", "imaginary_wavenumber_cm⁻¹": 52}, "end": {"metals_about_the_emptied_site": "In2Zn"}, "end_over_the_start_eV": {"r²SCAN": 1.06, "HSE06": 0.92, "DD-PBE0": 0.91, "HISS": 0.86, "HSE06, relaxed": 0.9}, "barrier_eV": {"r²SCAN": 1.34, "HSE06": 1.15, "DD-PBE0": 1.12, "HISS": 1.0, "HSE06, relaxed": 1.15}, "barrier's_range_across_methods": {"eV": 0.34, "percent_of_their_mean": 30}, "zero-point_change_eV": 0.09, "rates": {"100 °C": {"prefactor_THz": 0.082, "log10_of_the_rate_per_second": {"r²SCAN": -7.2, "HSE06": -4.6, "DD-PBE0": -4.2, "HISS": -2.6, "HSE06, relaxed": -4.6}, "range_in_decades": 4.6}, "250 °C": {"prefactor_THz": 0.13, "log10_of_the_rate_per_second": {"r²SCAN": -1.8, "HSE06": 0.0, "DD-PBE0": 0.3, "HISS": 1.5, "HSE06, relaxed": 0.0}, "range_in_decades": 3.3}, "400 °C": {"prefactor_THz": 0.15, "log10_of_the_rate_per_second": {"r²SCAN": 1.1, "HSE06": 2.6, "DD-PBE0": 2.8, "HISS": 3.7, "HSE06, relaxed": 2.6}, "range_in_decades": 2.6}}}, {"hop": "the vacancy moves", "saddles_on_the_way": 2, "film's_change": {"furthest_move": "O by 1.62 Å", "move_over_0.5_Å": "1 O, 1 Ga and 2 Zn", "bonds_broken": "2 Ga–O and 3 Zn–O", "bonds_made": "1 Ga–O and 2 Zn–O"}, "saddle": {"its_unstable_mode_moves_most": "Ga", "moving_O's_metals": "Ga at 1.81 Å (4 O), Zn at 1.91 Å (4 O)", "atoms_within_3.5_Å_of_the_moving_O_xyz": "O 0.00 0.00 0.00; Ga -1.16 -1.37 -0.26; Zn 1.82 0.48 -0.30; Ga -0.03 1.06 2.29; O 1.60 1.42 1.56; Zn -2.16 1.53 0.00; O -2.71 -0.39 0.25; O -0.80 -2.86 0.78; O -1.79 1.55 2.01; O -2.08 -2.13 -1.69", "imaginary_wavenumber_cm⁻¹": 118}, "end": {"metals_about_the_emptied_site": "GaZn2"}, "end_over_the_start_eV": {"r²SCAN": 1.35, "HSE06": 1.23, "DD-PBE0": 1.19, "HISS": 1.03, "HSE06, relaxed": 1.24}, "barrier_eV": {"r²SCAN": 1.54, "HSE06": 1.48, "DD-PBE0": 1.46, "HISS": 1.37, "HSE06, relaxed": 1.49}, "barrier's_range_across_methods": {"eV": 0.17, "percent_of_their_mean": 11}, "zero-point_change_eV": 0.06, "rates": {"100 °C": {"prefactor_THz": 0.21, "log10_of_the_rate_per_second": {"r²SCAN": -9.5, "HSE06": -8.7, "DD-PBE0": -8.4, "HISS": -7.3, "HSE06, relaxed": -8.8}, "range_in_decades": 2.3}, "250 °C": {"prefactor_THz": 0.29, "log10_of_the_rate_per_second": {"r²SCAN": -3.4, "HSE06": -2.8, "DD-PBE0": -2.6, "HISS": -1.8, "HSE06, relaxed": -2.9}, "range_in_decades": 1.6}, "400 °C": {"prefactor_THz": 0.33, "log10_of_the_rate_per_second": {"r²SCAN": 0.0, "HSE06": 0.4, "DD-PBE0": 0.6, "HISS": 1.2, "HSE06, relaxed": 0.3}, "range_in_decades": 1.2}}}]}, {"charge": "0", "start": {"vacant_O_site_in_the_perfect_film": {"its_metals_(and_how_many_O_each_has)": "Ga at 1.82 Å (4 O), Ga at 1.98 Å (5 O), Zn at 2.00 Å (4 O)", "Bader_charge_e": -1.33, "electron's_potential_energy_over_the_mean_at_O_eV": 0.78}, "trapped_electrons": {"of_the_highest_filled_level": "In with 3 O has 24% (and gains 0.82 e), Zn with 3 O has 16% (and gains 0.31 e)", "closest_of_those_metals": "In–Zn at 2.66 Å, against 4.34 in the perfect film"}}, "search": "13 relaxations at neighbouring places, 12 NEBs and 15 saddles", "ionising": "It can give electrons to the conduction band. In r²SCAN the lowest such way found has its top 0.26 eV over the start. That is only an upper bound, and has no rate, since the band lies well over its true edge at this k-point.", "hops": "None with a converged saddle and its electrons trapped all the way was found within about 3.5 eV, which doesn't show that there is none."}], "note_on_the_runs": "A run of rough relaxations has up to four, with the time of all and the steps of the longest.", "run_times": ["rough r²SCAN relaxations of a search, in our DFT code, 3 runs (167 atoms): 222 to 323 s each on 8 vCPUs (AMD EPYC).", "rough r²SCAN bands, with their saddles and descents, in our DFT code, 15 runs (167 atoms): 80 to 1,066 s each on 8 vCPUs (AMD EPYC, Intel Xeon).", "r²SCAN saddle search and single point, in our DFT code, 4 runs (167 atoms): 231 to 771 s each on 8 vCPUs (AMD EPYC, Intel Xeon).", "single points in HSE06, DD-PBE0, HISS, with the search for lower states, in our DFT code, 4 runs (167 atoms): 43 to 63 s each on one H200.", "HSE06 saddle search and single point, in our DFT code, 3 runs (167 atoms): 26 to 33 s each on one H200.", "r²SCAN relaxation and single point, in our DFT code, 3 runs (167 atoms): 218 to 261 s each on 8 vCPUs (AMD EPYC).", "single points in HSE06, DD-PBE0, HISS, with the search for lower states, in our DFT code, 2 runs (167 atoms): 42 to 53 s each on one H100.", "HSE06 relaxation and single point, in our DFT code, 2 runs (167 atoms): 24 to 27 s each on one H100.", "the whole cell's rough r²SCAN force constants, by finite differences, in our DFT code, 3 runs (167 atoms): 156 to 226 s each on one H200.", "HSE06 relaxation and single point, in our DFT code (167 atoms): 25 s on one H200.", "the whole cell's rough r²SCAN force constants, by finite differences, in our DFT code (167 atoms): 188 s on one H100.", "rough r²SCAN relaxations of a search, in our DFT code, 4 runs (167 atoms): 136 to 601 s each on 4 vCPUs (AMD EPYC, Intel Xeon).", "rough r²SCAN bands, with their saddles and descents, in our DFT code, 12 runs (167 atoms): 656 to 6,062 s each on 4 vCPUs (AMD EPYC, Intel Xeon)."]}